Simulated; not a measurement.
{"material": "Pm-3m TbZn(100) on C2/m Al₂O₃(100)", "family": "metals on semiconductors and insulators", "design": {"substrate": "Al2O3 C2/m", "film": "TbZn", "fit": 1}, "method": "One abrupt interface between two stoichiometric slabs in vacuum, at 0 K, with the film strained to the substrate. Indices are on the axes of each space group's standard setting. Each crystal was relaxed beforehand in r²SCAN+rVV10 in VASP. The learned potential PET-MAD ranked its faces and endings, and with D3 chose the arrangement, and but for magnetic metals and some other magnets set the film's thinning and inner displacements and each slab's far face, which DFT holds as they are. r²SCAN+rVV10 in our DFT code (PAW, 480 eV, dipole correction) relaxed up to 6 Å on each side of the interface, and the same atoms of each slab alone, for up to three pairs of endings. The values are those of the pair with the highest work of separation less the cost of its two cuts, which is the potential's less what the bare slabs gain in DFT. Band edges are those of the unstrained bulk crystals in HSE06, plus any spin–orbit shift from r²SCAN in VASP, lined up by the atoms' potentials in each slab's middle, and followed to the interface along any field there.", "check_against_measurements": {"summary": "The barriers were compared with published measurements on 249 pairs, whatever face was measured and with a pair's two barriers related by its measured gap, and were 0.45 eV off for electrons and 0.53 for holes (root mean square), with the largest misses on wide gaps. Their differences between two substrates under one metal beat predicting none, though for electrons only narrowly without the gaps of over 5 eV, but those between two metals on one substrate didn't: they were 0.44 eV off against 0.38, though 70% of those measured at 0.2 eV or more had the right sign. The works were compared with those of 62 pairs, mostly from liquid drops on ceramics or glass and then raised by 28% (the median by which the solid metals' calculated surface energies exceed their liquids' measured surface tensions), and were 0.76 J/m² too high on average, most of all on nitrides, SiC and diamond, and their differences were worse than predicting none (1.04 against 0.54 J/m²). The dipole is unchecked. Where two metals' barriers were calculated to differ by 0.65 eV or more, the measured difference was typically a third of that, so a ranking of metals is the calculation's, and may not hold in real contacts. The 25 electron barriers that were calculated at 0.6 eV or less, with 1.5 eV or more for holes, were 0.5 eV too low on average. About a fifth of the library was added after this comparison: most of its magnets, ordered alloys and semimetals, every crystal of over 24 atoms, and those with Pr, Nd or a noble gas. Eleven electron barriers with those metals, seven of them Cr's, were then 0.77 eV off, or 0.43 without Cr on BN, which was 2.2 eV too low. Three more were stopped unfinished.", "properties": {"electron barrier": {"bar": "missed, with an error in a change of substrate of 0.63 eV, against a bar of 0.40 and 1.31 for predicting no change", "least_change_taken_as_resolved": "0.65 eV"}, "hole barrier": {"bar": "missed, with an error in a change of substrate of 0.80 eV, against a bar of 0.40 and 1.71 for predicting no change", "least_change_taken_as_resolved": "0.8 eV"}}, "failed": {"a barrier's change between two metals on one substrate": "an error of 0.44 eV, against a bar of 0.40 and 0.38 for predicting no change", "work of separation": "an error in a change of 1.04 J/m², against a bar of 0.45 and 0.54 for predicting no change"}}, "known_limit": "Against measurements of liquid metals on crystals with a gap, this method's works of separation did worse than predicting no change. They are those of ideal, clean faces, and can be many times the measured ones, above all on diamond, SiC and nitrides. Where our DFT code holds a lanthanide's 4f shell in the core, it uses pslibrary's PAW files with an added f projector. That projector was set by agreement with VASP, so a repeat in VASP isn't wholly independent. Our DFT code often warns that a k-mesh, which is shifted off Γ, lacks the crystal's symmetry. For 107 bulk crystals with that warning, the HSE06 gaps were within 0.1 eV of VASP's. Its effect on the slabs is untested.", "warnings": ["The 4f electrons of Tb are held in the core, as for a trivalent atom, by pslibrary's PAW files with an added f projector that was set by agreement with VASP.", "Nothing tests how far the two crystals would react in time, or whether this interface could be grown. Other faces, endings or oxygen contents can give very different values."], "substrate": {"formula": "Al2O3", "space_group": "C2/m", "lattice_lengths_A": [11.754, 2.903, 5.61], "face": "(100)", "cells_in_the_ending": 1, "outer_planes_before_relaxing": "AlO₂, Al at 0.9 Å, O₂ at 2.0 Å", "on_the_relaxed_bare_face": "each element's outermost atom lies at a depth of 0.0 Å for O and 0.3 Å for Al", "hse06_gap_eV": 6.64, "r2scan_rvv10_gap_without_spin_orbit_coupling_eV": 5.57, "spin_orbit_coupling_included": false, "bare_ionisation_energy_eV": 7.94, "bare_electron_affinity_eV": 1.3}, "film": {"formula": "TbZn", "space_group": "Pm-3m", "lattice_lengths_A": [3.546, 3.546, 3.546], "face": "(100)", "cells_in_the_ending": 1, "outer_planes_before_relaxing": "Tb, Zn at 1.8 Å", "on_the_relaxed_bare_face": "each element's outermost atom lies at a depth of 0.0 Å for Tb and 1.5 Å for Zn", "note": "The lattice lengths are the unstrained crystal's, and the bare levels the strained film's.", "bare_work_function_eV": 3.08}, "fit": "5 cells of TbZn(100) on 4 of Al₂O₃(100), with [02-1] along [021], in 65.1 Å² and 200 atoms; the film is strained by +3.5% and +0.1% in the plane and −1.6% along its normal", "values": {"electron_barrier_eV": 1.12, "hole_barrier_eV": 5.52, "work_of_separation_J_per_m2": 0.84, "shortest_distance_across_A": 2.45, "interface_dipole_eV": 0.66}, "standard_errors": {}, "definitions": {"electron_barrier_eV": "The substrate's conduction edge less the Fermi level.", "hole_barrier_eV": "The Fermi level less the substrate's valence edge.", "work_of_separation_J_per_m2": "The energy to part the interface into two relaxed slabs, with the film still strained.", "shortest_distance_across_A": "The shortest distance between an atom of the substrate and one of the film.", "interface_dipole_eV": "How far joining raises the film's levels against the substrate's, from where a common vacuum level puts them."}, "search": ["the learned potential PET-MAD, with D3's dispersion, relaxed 32 placings of 2 pairs of endings, and has a work of separation of 0.88 J/m² for this one", "Al₂O₃ ends, before relaxing and in one cell of its face, in AlO₂, Al at 0.9 Å, O₂ at 2.0 Å", "TbZn ends, before relaxing and in one cell of its face, in Tb, Zn at 1.8 Å", "the potential has no spin, and was given Y in place of Tb"], "other_endings": ["in the same DFT with TbZn ending in Zn, Tb at 1.8 Å, which ranks 0.36 J/m² behind: electron barrier 2.12 eV, hole barrier 4.51 eV, dipole +0.92 eV and work of separation 0.48 J/m², with a bare work function of 4.35 eV for TbZn and Zn–O nearest across (its joined cell's furthest atom, of Zn, moved 0.91 Å)"], "bonding": "shortest distance across 2.45 Å (Tb–O, the film's atom first); contacts within 1.17 times their covalent radii and 0.7 Å of both atoms' shortest: Tb–O 9.2 per nm² at 2.45–2.91 Å, Tb–Al 13.8 per nm² at 3.00–3.41 Å", "structure": {"cell_A": [[5.806, 5.61, 0.0], [-5.806, 5.61, 0.0], [0.0, 0.0, 50.4]], "symbols": "O O Al Al O O Al Al O O O O Al Al O O Al Al O O O O Al Al O O Al Al O O O O Al Al O O Al Al O O O O Al Al O O Al Al O O O O Al Al O O Al Al O O O O Al Al O O Al Al O O O O Al Al O O Al Al O O O O Al Al O O Al Al O O O O Al Al O O Al Al O O O O Al Al O O Al Al O O O O Al Al O O Al Al O O O O Al Al O O Al Al O O O O Al Al O O Al Al O O O O Al Al O O Al Al O O O O Al Al O O Al Al O O Zn Tb Zn Tb Zn Tb Zn Tb Zn Tb Zn Tb Zn Tb Zn Tb Zn Tb Zn Tb Zn Tb Zn Tb Zn Tb Zn Tb Zn Tb Zn Tb Zn Tb Zn Tb Zn Tb Zn Tb", "substrate_atoms": 160, "positions_from_the_learned_potential_A": [[-1.45, 6.75, 7.51], [4.35, 4.31, 7.53], [2.9, 5.53, 7.77], [-1.45, 8.33, 8.35], [-2.9, 8.31, 9.36], [2.9, 5.56, 9.59], [4.35, 5.52, 10.55], [-2.9, 8.41, 11.24], [-1.45, 9.57, 11.34], [-1.45, 7.06, 11.44], [-2.9, 8.25, 13.19], [-0.0, 5.72, 13.32], [-1.45, 6.89, 13.36], [2.9, 4.16, 14.13], [-1.45, 9.72, 15.11], [-1.45, 7.02, 15.22], [-2.9, 6.97, 16.2], [4.35, 4.23, 16.97], [2.9, 5.41, 17.01], [-0.0, 8.49, 17.14], [-1.45, 9.67, 18.89], [-1.45, 7.14, 19.02], [-2.9, 8.32, 19.06], [4.35, 5.59, 19.83], [2.9, 5.54, 20.81], [2.9, 2.83, 20.92], [-1.45, 8.39, 21.9], [-2.9, 5.66, 22.67], [-1.45, 6.84, 22.71], [4.35, 4.31, 22.84], [2.9, 5.48, 24.62], [0.01, 8.58, 24.74], [-1.46, 9.74, 24.72], [-2.92, 7.01, 25.53], [-1.44, 6.96, 26.47], [4.34, 4.24, 26.58], [0.0, 9.84, 27.52], [-1.39, 7.06, 28.29], [-0.01, 8.31, 28.42], [0.01, 5.73, 28.58], [-4.35, 6.75, 7.51], [1.45, 4.31, 7.53], [0.0, 5.53, 7.77], [1.45, 2.72, 8.35], [0.0, 2.7, 9.36], [0.0, 5.56, 9.59], [1.45, 5.52, 10.55], [0.0, 2.8, 11.24], [1.45, 3.97, 11.34], [1.45, 1.45, 11.44], [0.0, 2.64, 13.19], [-2.9, 5.72, 13.32], [-4.35, 6.89, 13.36], [0.0, 4.16, 14.13], [1.45, 4.11, 15.11], [1.45, 1.41, 15.22], [-0.0, 1.36, 16.2], [1.45, 4.23, 16.97], [-0.0, 5.41, 17.01], [2.9, 2.88, 17.14], [1.45, 4.06, 18.89], [1.45, 1.53, 19.02], [-0.0, 2.71, 19.06], [1.45, 5.59, 19.83], [0.0, 5.54, 20.81], [-0.0, 2.83, 20.92], [1.45, 2.78, 21.9], [0.0, 0.05, 22.67], [-4.35, 6.84, 22.71], [1.45, 4.31, 22.84], [0.0, 5.47, 24.61], [2.89, 2.96, 24.74], [1.44, 4.13, 24.74], [-0.0, 1.4, 25.57], [-4.35, 6.98, 26.58], [1.42, 4.21, 26.66], [2.9, 4.19, 27.57], [-4.34, 7.0, 28.51], [-2.79, 8.29, 28.52], [-2.82, 5.76, 28.62], [1.45, 6.75, 7.51], [-4.35, 4.31, 7.53], [0.0, 11.14, 7.77], [1.45, 8.33, 8.35], [0.0, 8.31, 9.36], [0.0, 11.17, 9.59], [-4.35, 5.52, 10.55], [0.0, 8.41, 11.24], [1.45, 9.57, 11.34], [1.45, 7.06, 11.44], [0.0, 8.25, 13.19], [2.9, 5.72, 13.32], [1.45, 6.89, 13.36], [-0.0, 9.77, 14.13], [1.45, 9.72, 15.11], [1.45, 7.02, 15.22], [-0.0, 6.97, 16.2], [-4.35, 4.23, 16.97], [-0.0, 11.02, 17.01], [-2.9, 2.88, 17.14], [1.45, 9.67, 18.89], [1.45, 7.14, 19.02], [-0.0, 8.32, 19.06], [-4.35, 5.59, 19.83], [-0.0, 11.15, 20.81], [-0.0, 8.44, 20.92], [1.45, 8.39, 21.9], [0.0, 5.66, 22.67], [1.45, 6.84, 22.71], [-4.35, 4.31, 22.84], [0.01, 11.1, 24.63], [-2.9, 2.96, 24.74], [1.47, 9.75, 24.74], [0.02, 7.01, 25.49], [1.46, 6.97, 26.52], [-4.31, 4.28, 26.63], [-2.88, 4.25, 27.64], [1.44, 7.03, 28.39], [2.85, 8.33, 28.55], [2.9, 5.66, 28.56], [4.35, 6.75, 7.51], [-1.45, 4.31, 7.53], [-2.9, 5.53, 7.77], [-1.45, 2.72, 8.35], [2.9, 8.31, 9.36], [-2.9, 5.56, 9.59], [-1.45, 5.52, 10.55], [2.9, 8.41, 11.24], [-1.45, 3.97, 11.34], [-1.45, 1.45, 11.44], [2.9, 8.25, 13.19], [-0.0, 0.11, 13.32], [4.35, 6.89, 13.36], [-2.9, 4.16, 14.13], [-1.45, 4.11, 15.11], [-1.45, 1.41, 15.22], [2.9, 6.97, 16.2], [-1.45, 4.23, 16.97], [-2.9, 5.41, 17.01], [-0.0, 2.88, 17.14], [-1.45, 4.06, 18.89], [-1.45, 1.53, 19.02], [2.9, 8.32, 19.06], [-1.45, 5.59, 19.83], [-2.9, 5.54, 20.81], [-2.9, 2.83, 20.92], [-1.45, 2.78, 21.9], [2.9, 5.66, 22.67], [4.35, 6.84, 22.71], [-1.45, 4.31, 22.84], [-2.9, 5.48, 24.61], [-0.0, 2.95, 24.75], [-1.45, 4.13, 24.75], [2.92, 7.01, 25.53], [4.34, 6.99, 26.56], [-1.44, 4.24, 26.67], [-0.01, 4.17, 27.66], [4.3, 6.96, 28.46], [-0.03, 2.65, 28.62], [5.71, 5.66, 28.56], [-4.84, 5.42, 42.89], [-0.2, 2.05, 41.34], [-4.84, 5.43, 39.56], [-0.2, 2.06, 37.83], [-4.84, 5.42, 36.09], [-0.17, 2.06, 34.36], [-4.96, 5.23, 32.5], [-0.02, 2.15, 31.05], [-1.36, 4.3, 42.89], [-2.52, 6.54, 41.34], [-1.35, 4.3, 39.56], [-2.52, 6.55, 37.83], [-1.36, 4.3, 36.09], [-2.55, 6.55, 34.35], [-1.39, 4.31, 32.57], [-2.75, 6.46, 31.02], [-0.2, 7.66, 42.89], [4.44, 4.3, 41.34], [-0.19, 7.67, 39.56], [4.45, 4.3, 37.83], [-0.2, 7.67, 36.09], [-1.34, 9.91, 34.36], [-0.31, 7.83, 32.38], [4.47, 4.43, 30.56], [3.29, 6.54, 42.89], [2.12, 8.78, 41.34], [3.29, 6.55, 39.56], [2.13, 8.79, 37.83], [3.29, 6.55, 36.09], [2.14, 8.74, 34.31], [3.37, 6.38, 32.48], [2.28, 8.56, 30.87], [2.13, 3.17, 42.89], [0.96, 5.42, 41.34], [2.13, 3.18, 39.56], [0.96, 5.42, 37.83], [2.13, 3.18, 36.09], [0.94, 5.46, 34.31], [2.32, 3.38, 32.47], [0.82, 5.54, 30.89]], "relaxed_positions_A": [[-1.45, 6.75, 7.51], [4.35, 4.31, 7.53], [2.9, 5.53, 7.77], [-1.45, 8.33, 8.35], [-2.9, 8.31, 9.36], [2.9, 5.56, 9.59], [4.35, 5.52, 10.55], [-2.9, 8.41, 11.24], [-1.45, 9.57, 11.34], [-1.45, 7.06, 11.44], [-2.9, 8.25, 13.19], [0.0, 5.72, 13.32], [-1.45, 6.89, 13.36], [2.9, 4.16, 14.13], [-1.45, 9.72, 15.11], [-1.45, 7.02, 15.22], [-2.9, 6.97, 16.2], [4.35, 4.23, 16.97], [2.9, 5.41, 17.01], [0.0, 8.49, 17.14], [-1.45, 9.67, 18.89], [-1.45, 7.14, 19.02], [-2.9, 8.32, 19.06], [4.35, 5.59, 19.83], [2.9, 5.54, 20.81], [2.9, 2.83, 20.92], [-1.45, 8.39, 21.9], [-2.9, 5.66, 22.67], [-1.45, 6.84, 22.71], [4.35, 4.31, 22.84], [2.9, 5.48, 24.6], [0.01, 8.57, 24.72], [-1.46, 9.73, 24.74], [-2.92, 7.01, 25.57], [-1.44, 6.95, 26.5], [4.34, 4.25, 26.56], [-0.0, 9.84, 27.54], [-1.39, 7.06, 28.34], [0.0, 8.31, 28.41], [0.02, 5.73, 28.56], [-4.35, 6.75, 7.51], [1.45, 4.31, 7.53], [0.0, 5.53, 7.77], [1.45, 2.72, 8.35], [0.0, 2.7, 9.36], [0.0, 5.56, 9.59], [1.45, 5.52, 10.55], [0.0, 2.8, 11.24], [1.45, 3.97, 11.34], [1.45, 1.45, 11.44], [0.0, 2.64, 13.19], [-2.9, 5.72, 13.32], [-4.35, 6.89, 13.36], [0.0, 4.16, 14.13], [1.45, 4.11, 15.11], [1.45, 1.41, 15.22], [0.0, 1.36, 16.2], [1.45, 4.23, 16.97], [0.0, 5.41, 17.01], [2.9, 2.88, 17.14], [1.45, 4.06, 18.89], [1.45, 1.53, 19.02], [0.0, 2.71, 19.06], [1.45, 5.59, 19.83], [0.0, 5.54, 20.81], [0.0, 2.83, 20.92], [1.45, 2.78, 21.9], [0.0, 0.05, 22.67], [-4.35, 6.84, 22.71], [1.45, 4.31, 22.84], [0.0, 5.47, 24.6], [2.89, 2.94, 24.73], [1.44, 4.12, 24.77], [0.0, 1.4, 25.58], [-4.36, 6.98, 26.6], [1.41, 4.2, 26.64], [2.9, 4.19, 27.56], [-4.35, 7.01, 28.52], [-2.79, 8.29, 28.46], [-2.81, 5.76, 28.61], [1.45, 6.75, 7.51], [-4.35, 4.31, 7.53], [0.0, 11.14, 7.77], [1.45, 8.33, 8.35], [0.0, 8.31, 9.36], [0.0, 11.17, 9.59], [-4.35, 5.52, 10.55], [0.0, 8.41, 11.24], [1.45, 9.57, 11.34], [1.45, 7.06, 11.44], [0.0, 8.25, 13.19], [2.9, 5.72, 13.32], [1.45, 6.89, 13.36], [0.0, 9.77, 14.13], [1.45, 9.72, 15.11], [1.45, 7.02, 15.22], [0.0, 6.97, 16.2], [-4.35, 4.23, 16.97], [0.0, 11.02, 17.01], [-2.9, 2.88, 17.14], [1.45, 9.67, 18.89], [1.45, 7.14, 19.02], [0.0, 8.32, 19.06], [-4.35, 5.59, 19.83], [0.0, 11.15, 20.81], [0.0, 8.44, 20.92], [1.45, 8.39, 21.9], [0.0, 5.66, 22.67], [1.45, 6.84, 22.71], [-4.35, 4.31, 22.84], [0.01, 11.11, 24.61], [-2.9, 2.95, 24.71], [1.46, 9.75, 24.76], [0.01, 7.01, 25.52], [1.46, 6.98, 26.52], [-4.31, 4.27, 26.63], [-2.88, 4.26, 27.65], [1.45, 7.03, 28.38], [2.87, 8.31, 28.53], [2.89, 5.69, 28.5], [4.35, 6.75, 7.51], [-1.45, 4.31, 7.53], [-2.9, 5.53, 7.77], [-1.45, 2.72, 8.35], [2.9, 8.31, 9.36], [-2.9, 5.56, 9.59], [-1.45, 5.52, 10.55], [2.9, 8.41, 11.24], [-1.45, 3.97, 11.34], [-1.45, 1.45, 11.44], [2.9, 8.25, 13.19], [0.0, 0.11, 13.32], [4.35, 6.89, 13.36], [-2.9, 4.16, 14.13], [-1.45, 4.11, 15.11], [-1.45, 1.41, 15.22], [2.9, 6.97, 16.2], [-1.45, 4.23, 16.97], [-2.9, 5.41, 17.01], [0.0, 2.88, 17.14], [-1.45, 4.06, 18.89], [-1.45, 1.53, 19.02], [2.9, 8.32, 19.06], [-1.45, 5.59, 19.83], [-2.9, 5.54, 20.81], [-2.9, 2.83, 20.92], [-1.45, 2.78, 21.9], [2.9, 5.66, 22.67], [4.35, 6.84, 22.71], [-1.45, 4.31, 22.84], [-2.91, 5.49, 24.61], [-0.0, 2.94, 24.73], [-1.45, 4.12, 24.78], [2.91, 7.01, 25.53], [4.34, 7.01, 26.54], [-1.45, 4.23, 26.65], [-0.02, 4.18, 27.66], [4.29, 6.96, 28.41], [-0.06, 2.65, 28.59], [5.68, 5.68, 28.54], [-4.87, 5.4, 42.84], [-0.23, 2.04, 41.29], [-4.86, 5.41, 39.51], [-0.22, 2.04, 37.78], [-4.87, 5.41, 36.04], [-0.19, 2.03, 34.36], [-5.05, 5.21, 32.51], [-0.02, 2.22, 31.06], [-1.38, 4.28, 42.84], [-2.55, 6.53, 41.29], [-1.38, 4.29, 39.51], [-2.55, 6.53, 37.78], [-1.38, 4.29, 36.04], [-2.58, 6.55, 34.35], [-1.41, 4.29, 32.6], [-2.8, 6.36, 31.07], [-0.22, 7.65, 42.84], [4.42, 4.28, 41.29], [-0.22, 7.65, 39.51], [4.42, 4.29, 37.78], [-0.22, 7.65, 36.04], [-1.38, 9.9, 34.38], [-0.39, 7.81, 32.44], [4.43, 4.4, 30.6], [3.26, 6.53, 42.84], [2.1, 8.77, 41.29], [3.26, 6.53, 39.51], [2.1, 8.78, 37.78], [3.26, 6.53, 36.04], [2.12, 8.74, 34.3], [3.37, 6.39, 32.53], [2.25, 8.56, 30.89], [2.1, 3.16, 42.84], [0.94, 5.4, 41.29], [2.1, 3.17, 39.51], [0.94, 5.41, 37.78], [2.1, 3.17, 36.04], [0.91, 5.45, 34.29], [2.3, 3.36, 32.49], [0.75, 5.55, 30.89]], "largest_force_eV_per_A": 0.022}, "run_times": ["structure search with the learned potential PET-MAD and D3 (200 atoms): 693 s on 16 vCPUs (AMD EPYC).", "r²SCAN+rVV10 potentials and edges of a bulk crystal in our DFT code (10 atoms): 5 s on 16 vCPUs (Intel Xeon).", "HSE06 band edges of a bulk crystal in our DFT code (10 atoms): 27 s on 16 vCPUs (Intel Xeon).", "r²SCAN+rVV10 relaxation of a slab in our DFT code, 5 runs (40 to 200 atoms): 27 to 905 s each on 16 vCPUs (AMD EPYC, Intel Xeon).", "r²SCAN+rVV10 single point of a slab in our DFT code, 5 runs (40 to 200 atoms): 35 to 391 s each on 16 vCPUs (AMD EPYC, Intel Xeon)."]}